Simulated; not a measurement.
{"formula": "Y2(SeO3)3", "space_group": "P6_3/m", "property": "effective masses", "method": {"name": "r²SCAN without spin–orbit coupling or phonons, as the bare bands' conductivity masses, averaged over each edge's carriers at 300 K", "program": "The DFT code and BoltzTraP2 26.3.1", "known_error": "We have no test on bands as narrow as its holes', whose masses depend strongly on the functional, and whose real carriers often hop as small polarons, while in our tests the electrons' masses of 12 semiconductors were 8% off HSE06's."}, "notes": ["A carrier's mass is the harmonic mean over directions.", "The distance to the next band is the least at one k-point, among the states within 0.1 eV of the edge.", "The remaining notes are on the crystal's structure and ground state.", "The gap in r²SCAN is typically 20 to 30% too narrow, by our tests."], "caution": "The crystal's structure or ground state is in some doubt; see the notes after the results.", "structure": {"cell": {"a": 8.57, "c": 8.173}, "sites": [["Y", "4f", "1/3", "2/3", 0.0388], ["Se", "6h", 0.297, 0.0279, 0.25], ["O", "6h", 0.1403, 0.4916, 0.25], ["O", "12i", 0.1503, 0.7334, 0.5884]], "relaxed_in": "r²SCAN", "starting_structure": "a guess, made by putting other elements into another crystal's structure, and relaxing or resizing it with learned potentials"}, "values": {"electron_mass_mₑ": 1.4, "electron_masses_by_direction_mₑ": {"in the ab plane": 2.4, "along c": 0.76}, "electron_density_of_states_mass_mₑ": 1.4, "effective_density_of_conduction_states_at_300_K_per_cm3": 4.3e+19, "conduction_bottom_at": "Γ", "distance_to_the_next_conduction_band_eV": 0.11, "hole_mass_mₑ": 9.7, "hole_masses_by_direction_mₑ": {"in the ab plane": 7.2, "along c": 34}, "hole_density_of_states_mass_mₑ": 16, "effective_density_of_valence_states_at_300_K_per_cm3": 1.6e+21, "valence_top_at": "H", "distance_to_the_next_valence_band_eV": 0.0}, "ground_state": {"method": "r²SCAN", "program": "dft", "energy_above_hull_meV_per_atom": 48, "magnetic_order": "none"}, "notes_on_the_results": {"notes": ["Two bands meet at the valence top, to within 5 meV.", "The remaining notes are on the crystal's structure and ground state.", "The crystal lies 48 meV per atom above another structure of this formula, one built by analogy with a form of Ho₂Se₃O₉, in space group P-1."]}, "run_times": {"this_property": ["r²SCAN single point with band energies, 5 runs (28 atoms, 3×3×3 k-mesh): from 8 s (bands at 15 k-points) to 54 s (bands at 320 k-points) on 16 vCPUs (AMD EPYC), summing to 2.8 min.", "r²SCAN single point with band energies (28 atoms, 3×3×3 k-mesh, bands at 1 k-point): 11 s on 4 vCPUs (AMD EPYC).", "BoltzTraP2, band interpolation and Boltzmann transport (28 atoms, 12 bands, 203 irreducible k-points): 4 s on 4 vCPUs (AMD EPYC).", "Together these used 46 vCPU-minutes."]}}